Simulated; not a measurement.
{"formula": "Ti5Sn3N", "space_group": "P6_3/mcm", "property": "Bader charges", "method": {"name": "r²SCAN, with Bader's analysis of the density", "program": "our DFT code", "known_error": "In our tests on over 100 crystals, our DFT code's and VASP's mean charges of an element differed by 0.01 e in the median, and by about 0.3 e at most, in perchlorates, where our DFT code's match a calculation with all the electrons."}, "notes": ["Sites are numbered by element in the order of the structure's list, and are given only where an element's atoms differ by 0.05 e or more.", "A Bader charge is not an oxidation state: in a salt it's usually smaller, and in an alloy it also counts how the atoms share the space.", "Our own script averages the atoms' charges, and gives any maximum of the density on a bond between two like atoms of a non-metal or metalloid to those atoms.", "Electrons between the atoms, as in an electride, count as an atom's unless the density has a maximum there.", "The values leave out spin–orbit coupling."], "caution": "The crystal's structure or ground state is in some doubt; see the notes after the results.", "structure": {"cell": {"a": 8.016, "c": 5.411}, "sites": [["Ti", "4d", "1/3", "2/3", 0], ["Ti", "6g", 0.2103, 0, 0.25], ["Sn", "6g", 0.5946, 0, 0.25], ["N", "2b", 0, 0, 0]], "relaxed_in": "r²SCAN", "starting_structure": "a guess, made by putting other elements into a known structure and scaling its cell"}, "values": {"mean_charges_e": {"Ti": 1.22, "Sn": -1.43, "N": -1.8}, "charges_of_unlike_sites_e": {"Ti1": 1.0, "Ti2": 1.37}, "mean_basin_volumes_Å3": {"Ti": 11.4, "Sn": 27.2, "N": 11.8}}, "ground_state": {"method": "r²SCAN", "program": "our DFT code", "energy_above_hull_meV_per_atom": 23, "magnetic_order": "none", "kind_of_order_is_decided_in_this_method": false}, "notes_on_the_results": {"notes": ["The remaining notes are on the crystal's structure and ground state.", "The magnetic order is undecided, since the lowest states are too close to rank with confidence."]}, "run_times": {"this_property": ["Our DFT code, r²SCAN single point with Bader charges (18 atoms, 324 k-points): 80 s on 4 vCPUs (Intel Xeon)."]}}